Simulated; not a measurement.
{"material": "P4₂/mnm MgF₂(110) on R-3m NaTmS₂(0001)", "family": "junctions of semiconductors and insulators", "design": {"substrate": "NaTmS2", "film": "MgF2", "fit": 1}, "method": "One abrupt interface between two stoichiometric slabs in vacuum, at 0 K, with the film strained to the substrate. Indices are on the axes of each space group's standard setting. Each crystal was relaxed beforehand in r²SCAN+rVV10 in VASP. The learned potential PET-MAD ranked its faces and endings, and with D3 chose the arrangement, and but for magnetic metals and some other magnets set the film's thinning and inner displacements and each slab's far face, which DFT holds as they are. r²SCAN+rVV10 in our DFT code (PAW, 480 eV, dipole correction) relaxed up to 6 Å on each side of the interface, and the same atoms of each slab alone, for up to three pairs of endings. The values are those of the pair with the highest work of separation less the cost of its two cuts, which is the potential's less what the bare slabs gain in DFT. Band edges are those of the unstrained bulk crystals in HSE06, plus any spin–orbit shift from r²SCAN in VASP, lined up by the atoms' potentials in each slab's middle, and followed to the interface along any field there.", "check_against_measurements": {"summary": "The valence offsets were compared with published measurements on 103 pairs, whatever face was measured, and the conduction offsets on 40, many of them derived from measured gaps. They were 0.91 and 0.93 eV off (root mean square). Half of the valence offsets were within 0.38 eV, but 19 missed by over 1 eV, and the worst by 3.9 eV. Sorted afterwards, those with a face that is said to be made neutral by a partly filled plane, or with a warning of a field, did no better than predicting no change, and those with a gap of over 6 eV were about 1.2 eV off. The work and the dipole are unchecked. About a fifth of the library was added after this comparison: most of its magnets, ordered alloys and semimetals, every crystal of over 24 atoms, and those with Pr, Nd or a noble gas.", "properties": {"valence offset": {"bar": "missed, with a mean error in a change of 0.92 eV, against a bar of 0.35 and 1.76 for predicting no change", "least_change_taken_as_resolved": "0.95 eV"}, "conduction offset": {"bar": "missed, with a mean error in a change of 0.70 eV, against a bar of 0.35 and 1.42 for predicting no change", "least_change_taken_as_resolved": "0.95 eV"}}}, "known_limit": "Where our DFT code holds a lanthanide's 4f shell in the core, it uses pslibrary's PAW files with an added f projector. That projector was set by agreement with VASP, so a repeat in VASP isn't wholly independent.", "warnings": ["The 4f electrons of Tm are held in the core, as for a trivalent atom, by pslibrary's PAW files with an added f projector that was set by agreement with VASP.", "Nothing tests how far the two crystals would react in time, or whether this interface could be grown. Other faces, endings or oxygen contents can give very different values."], "caution": "Some of these results are doubtful; see the notes after them.", "substrate": {"formula": "NaTmS2", "space_group": "R-3m", "lattice_lengths_A": [3.896, 3.896, 19.649], "face": "(0001)", "cells_in_the_ending": 2, "outer_planes_before_relaxing": "Na, S₂ at 1.8 Å", "on_the_relaxed_bare_face": "each element's outermost atom lies at a depth of 0.0 Å for Na, 1.4 Å for S and 2.9 Å for Tm", "hse06_gap_eV": 3.17, "r2scan_rvv10_gap_without_spin_orbit_coupling_eV": 2.67, "spin_orbit_coupling_included": true, "bare_ionisation_energy_eV": 3.58, "bare_electron_affinity_eV": 0.41}, "film": {"formula": "MgF2", "space_group": "P4_2/mnm", "lattice_lengths_A": [4.586, 4.586, 3.027], "face": "(110)", "cells_in_the_ending": 1, "outer_planes_before_relaxing": "F, Mg₂F₂ at 1.3 Å, F at 2.6 Å", "on_the_relaxed_bare_face": "each element's outermost atom lies at a depth of 0.0 Å for F and 1.2 Å for Mg", "note": "The lattice lengths are the unstrained crystal's, and the bare levels the strained film's.", "hse06_gap_eV": 9.63, "r2scan_rvv10_gap_without_spin_orbit_coupling_eV": 8.14, "spin_orbit_coupling_included": false, "bare_ionisation_energy_eV": 11.52, "bare_electron_affinity_eV": 1.89}, "fit": "4 cells of MgF₂(110) on 6 of NaTmS₂(0001), with [1-10] along [1-100], in 78.9 Å² and 216 atoms; the film is strained by +4.0% and −3.5% in the plane and +0.6% along its normal", "values": {"valence_offset_eV": -7.76, "conduction_offset_eV": -1.29, "work_of_separation_J_per_m2": 0.43, "shortest_distance_across_A": 2.15, "interface_dipole_eV": 0.19, "alignment": "staggered (type II), with the lower conduction edge in MgF₂ and the higher valence edge in NaTmS₂"}, "standard_errors": {}, "definitions": {"valence_offset_eV": "The film's valence edge less the substrate's.", "conduction_offset_eV": "The film's conduction edge less the substrate's.", "work_of_separation_J_per_m2": "The energy to part the interface into two relaxed slabs, with the film still strained.", "shortest_distance_across_A": "The shortest distance between an atom of the substrate and one of the film.", "interface_dipole_eV": "How far joining raises the film's levels against the substrate's, from where a common vacuum level puts them."}, "search": ["the learned potential PET-MAD, with D3's dispersion, relaxed 32 placings, and has a work of separation of 0.58 J/m² for this one", "NaTmS₂(0001) is made neutral by a partly filled outer plane, and ends, before relaxing and in 2 cells of its face, in Na, S₂ at 1.8 Å", "MgF₂ ends, before relaxing and in one cell of its face, in F, Mg₂F₂ at 1.3 Å, F at 2.6 Å", "the potential has no spin, and was given Y in place of Tm"], "other_endings": [], "bonding": "shortest distance across 2.15 Å (F–Na, the film's atom first); contacts within 1.17 times their covalent radii and 0.7 Å of both atoms' shortest: F–Na 5.1 per nm² at 2.15–2.44 Å", "structure": {"cell_A": [[-5.844, -3.374, 0.0], [5.844, -10.122, 0.0], [0.0, 0.0, 53.76]], "symbols": "Na S S Tm Tm S S Na Na S S Tm Tm S S Na Na S S Tm Tm S S Na Na S S Tm Tm S S Na Na S S Tm Tm S S Na Na S S Tm Tm S S Na Na S S Tm Tm S S Na Na S S Tm Tm S S Na Na S S Tm Tm S S Na F Mg Mg F F F F Mg Mg F F F F Mg Mg F F F F Mg Mg F F F F Mg Mg F F F F Mg Mg F F F F Mg Mg F F F F Mg Mg F F F F Mg Mg F F F F Mg Mg F F F F Mg Mg F F F F Mg Mg F F F F Mg Mg F F F F Mg Mg F F F F Mg Mg F F F F Mg Mg F F F F Mg Mg F F F F Mg Mg F F F F Mg Mg F F F F Mg Mg F F F F Mg Mg F F F F Mg Mg F F F F Mg Mg F F F F Mg Mg F F F", "substrate_atoms": 72, "positions_from_the_learned_potential_A": [[-0.03, -6.76, 6.88], [-1.95, -7.87, 8.3], [1.94, -7.87, 8.25], [1.96, -5.62, 9.79], [-0.02, -9.01, 9.84], [0.02, -6.74, 11.35], [3.88, -6.76, 11.35], [1.95, -7.87, 13.13], [-1.95, -7.87, 13.13], [-0.0, -9.0, 14.92], [1.95, -5.62, 14.92], [3.9, -6.75, 16.41], [0.0, -6.75, 16.41], [1.95, -7.87, 17.9], [-1.95, -7.87, 17.9], [1.95, -5.62, 19.68], [0.0, -9.0, 19.68], [-0.01, -6.76, 21.42], [-1.93, -10.12, 21.42], [-1.96, -7.88, 23.0], [1.97, -7.86, 22.97], [1.96, -5.61, 24.48], [-0.0, -9.0, 24.51], [0.02, -6.7, 25.9], [-1.97, -3.39, 6.88], [-3.9, -4.5, 8.3], [-0.0, -4.5, 8.25], [0.01, -2.24, 9.79], [-1.97, -5.63, 9.84], [-1.93, -3.36, 11.35], [1.93, -3.38, 11.35], [0.0, -4.5, 13.13], [-3.9, -4.5, 13.13], [-1.95, -5.62, 14.92], [-0.0, -2.25, 14.92], [1.95, -3.37, 16.41], [-1.95, -3.37, 16.41], [0.0, -4.5, 17.9], [-3.9, -4.5, 17.9], [0.0, -2.25, 19.68], [-1.95, -5.62, 19.68], [-1.96, -3.38, 21.42], [-3.88, -6.74, 21.41], [-3.91, -4.51, 23.0], [0.02, -4.49, 22.97], [0.01, -2.25, 24.48], [-1.96, -5.62, 24.51], [-1.87, -3.36, 26.04], [1.92, -10.14, 6.88], [-0.0, -11.25, 8.3], [3.89, -11.25, 8.25], [3.91, -8.99, 9.79], [1.93, -12.38, 9.84], [1.96, -10.11, 11.35], [5.83, -10.13, 11.35], [3.9, -11.25, 13.13], [0.0, -11.25, 13.13], [1.95, -12.37, 14.92], [3.9, -9.0, 14.92], [5.84, -10.12, 16.41], [1.95, -10.12, 16.41], [3.9, -11.25, 17.9], [0.0, -11.25, 17.9], [3.9, -9.0, 19.68], [1.95, -12.37, 19.68], [1.94, -10.13, 21.43], [-5.83, -3.37, 21.42], [-0.01, -11.26, 23.0], [-1.93, -1.13, 22.97], [3.92, -9.0, 24.48], [-3.89, -2.27, 24.52], [1.99, -10.13, 25.87], [-5.19, -3.66, 46.88], [-2.27, -1.98, 45.46], [-4.46, -4.93, 45.7], [-0.44, -2.61, 45.68], [-2.64, -3.88, 45.67], [-5.19, -3.67, 44.3], [-2.27, -1.98, 43.55], [-5.19, -3.67, 42.31], [-1.54, -3.24, 42.24], [-3.3, -4.26, 42.28], [0.22, -2.23, 42.28], [-2.27, -1.98, 40.96], [-5.19, -3.67, 40.29], [-2.27, -1.98, 38.99], [-4.46, -4.93, 38.99], [-0.38, -2.57, 39.0], [-2.7, -3.92, 38.99], [-5.19, -3.67, 37.7], [-2.27, -1.98, 37.03], [-5.19, -3.66, 35.73], [-1.54, -3.24, 35.73], [-3.3, -4.26, 35.73], [0.22, -2.23, 35.73], [-2.27, -1.98, 34.44], [-5.19, -3.67, 33.76], [-2.27, -1.98, 32.47], [-4.46, -4.93, 32.5], [-0.38, -2.57, 32.42], [-2.71, -3.92, 32.41], [-5.2, -3.67, 31.16], [-2.26, -1.97, 30.45], [-5.2, -3.66, 29.25], [-1.53, -3.24, 29.13], [-3.36, -4.29, 29.08], [0.28, -2.19, 28.98], [-2.3, -2.04, 27.87], [-3.73, -6.19, 46.88], [-0.81, -4.51, 45.46], [-3.0, -7.46, 45.7], [1.02, -5.14, 45.68], [-1.18, -6.41, 45.67], [-3.73, -6.2, 44.3], [-0.81, -4.51, 43.55], [-3.73, -6.2, 42.31], [-0.08, -5.77, 42.24], [-1.84, -6.79, 42.28], [1.68, -4.76, 42.28], [-0.81, -4.51, 40.96], [-3.73, -6.2, 40.29], [-0.81, -4.51, 38.99], [-3.0, -7.46, 38.99], [1.08, -5.1, 39.0], [-1.24, -6.45, 38.99], [-3.73, -6.2, 37.7], [-0.81, -4.51, 37.03], [-3.73, -6.19, 35.73], [-0.08, -5.77, 35.73], [-1.84, -6.79, 35.73], [1.68, -4.76, 35.73], [-0.81, -4.51, 34.44], [-3.73, -6.2, 33.76], [-0.81, -4.51, 32.47], [-3.0, -7.46, 32.51], [1.08, -5.1, 32.42], [-1.25, -6.44, 32.42], [-3.74, -6.21, 31.16], [-0.79, -4.5, 30.45], [-3.74, -6.2, 29.25], [-0.09, -5.76, 29.09], [-1.91, -6.82, 28.97], [1.73, -4.72, 28.98], [-0.87, -4.51, 27.86], [-2.27, -8.73, 46.88], [0.65, -7.04, 45.46], [-1.54, -9.99, 45.7], [2.48, -7.67, 45.68], [0.28, -8.94, 45.67], [-2.27, -8.73, 44.3], [0.65, -7.04, 43.55], [-2.27, -8.73, 42.31], [1.38, -8.31, 42.24], [-0.37, -9.32, 42.28], [3.14, -7.29, 42.28], [0.65, -7.04, 40.96], [-2.27, -8.73, 40.29], [0.65, -7.04, 38.99], [-1.54, -9.99, 38.99], [2.54, -7.63, 39.0], [0.22, -8.98, 38.99], [-2.27, -8.73, 37.7], [0.65, -7.04, 37.03], [-2.27, -8.72, 35.73], [1.38, -8.3, 35.73], [-0.38, -9.32, 35.73], [3.14, -7.29, 35.73], [0.65, -7.04, 34.44], [-2.27, -8.73, 33.76], [0.65, -7.04, 32.46], [-1.54, -9.99, 32.5], [2.54, -7.63, 32.41], [0.21, -8.98, 32.42], [-2.27, -8.72, 31.16], [0.62, -7.03, 30.45], [-2.29, -8.73, 29.25], [1.37, -8.31, 29.12], [-0.46, -9.36, 28.98], [3.18, -7.26, 29.08], [0.63, -7.05, 27.91], [-0.81, -11.26, 46.88], [2.11, -9.57, 45.46], [-0.08, -12.52, 45.7], [3.94, -10.2, 45.68], [1.74, -11.47, 45.67], [-0.81, -11.26, 44.3], [2.11, -9.57, 43.55], [-0.81, -11.26, 42.31], [2.84, -10.84, 42.24], [1.09, -11.85, 42.28], [4.6, -9.82, 42.28], [2.11, -9.57, 40.96], [-0.81, -11.26, 40.29], [2.11, -9.57, 38.99], [-0.08, -12.52, 38.99], [4.0, -10.16, 39.0], [1.68, -11.51, 38.99], [-0.81, -11.26, 37.7], [2.11, -9.57, 37.03], [-0.81, -11.26, 35.73], [2.84, -10.84, 35.73], [1.08, -11.85, 35.73], [4.61, -9.82, 35.73], [2.11, -9.57, 34.44], [-0.81, -11.26, 33.76], [2.11, -9.57, 32.46], [-0.08, -12.52, 32.51], [4.01, -10.16, 32.43], [1.68, -11.51, 32.42], [-0.8, -11.26, 31.16], [2.1, -9.59, 30.45], [-0.82, -11.26, 29.25], [2.85, -10.85, 29.09], [1.01, -11.89, 28.98], [4.65, -9.79, 28.97], [2.09, -9.57, 27.92]], "relaxed_positions_A": [[-0.03, -6.76, 6.88], [-1.95, -7.87, 8.3], [1.94, -7.87, 8.25], [1.96, -5.62, 9.79], [-0.02, -9.01, 9.84], [0.02, -6.74, 11.35], [3.88, -6.76, 11.35], [1.95, -7.87, 13.13], [-1.95, -7.87, 13.13], [0.0, -9.0, 14.92], [1.95, -5.62, 14.92], [3.9, -6.75, 16.41], [0.0, -6.75, 16.41], [1.95, -7.87, 17.9], [-1.95, -7.87, 17.9], [1.95, -5.62, 19.68], [0.0, -9.0, 19.68], [0.01, -6.74, 21.49], [-1.92, -10.11, 21.47], [-1.95, -7.87, 22.97], [1.99, -7.85, 22.97], [1.99, -5.6, 24.46], [0.0, -9.0, 24.47], [0.04, -6.7, 25.8], [-1.97, -3.39, 6.88], [-3.9, -4.5, 8.3], [-0.0, -4.5, 8.25], [0.01, -2.24, 9.79], [-1.97, -5.63, 9.84], [-1.93, -3.36, 11.35], [1.93, -3.38, 11.35], [0.0, -4.5, 13.13], [-3.9, -4.5, 13.13], [-1.95, -5.62, 14.92], [0.0, -2.25, 14.92], [1.95, -3.37, 16.41], [-1.95, -3.37, 16.41], [0.0, -4.5, 17.9], [-3.9, -4.5, 17.9], [0.0, -2.25, 19.68], [-1.95, -5.62, 19.68], [-1.94, -3.37, 21.49], [-3.88, -6.74, 21.47], [-3.9, -4.5, 22.98], [0.04, -4.47, 22.97], [0.03, -2.23, 24.47], [-1.95, -5.62, 24.48], [-1.87, -3.35, 25.94], [1.92, -10.14, 6.88], [-0.0, -11.25, 8.3], [3.89, -11.25, 8.25], [3.91, -8.99, 9.79], [1.93, -12.38, 9.84], [1.96, -10.11, 11.35], [5.83, -10.13, 11.35], [3.9, -11.25, 13.13], [0.0, -11.25, 13.13], [1.95, -12.37, 14.92], [3.9, -9.0, 14.92], [5.84, -10.12, 16.41], [1.95, -10.12, 16.41], [3.9, -11.25, 17.9], [0.0, -11.25, 17.9], [3.9, -9.0, 19.68], [1.95, -12.37, 19.68], [1.96, -10.12, 21.49], [-5.82, -3.37, 21.47], [0.01, -11.25, 22.97], [-1.9, -1.11, 22.97], [3.94, -8.98, 24.46], [-3.88, -2.27, 24.48], [2.01, -10.11, 25.79], [-5.22, -3.67, 46.83], [-2.3, -1.99, 45.41], [-4.49, -4.94, 45.65], [-0.46, -2.62, 45.62], [-2.66, -3.89, 45.62], [-5.22, -3.68, 44.24], [-2.29, -1.99, 43.49], [-5.22, -3.67, 42.26], [-1.56, -3.25, 42.18], [-3.32, -4.27, 42.22], [0.19, -2.24, 42.23], [-2.3, -1.99, 40.91], [-5.22, -3.68, 40.24], [-2.29, -1.99, 38.94], [-4.49, -4.94, 38.94], [-0.4, -2.58, 38.94], [-2.72, -3.92, 38.94], [-5.22, -3.68, 37.65], [-2.29, -1.99, 36.97], [-5.22, -3.67, 35.68], [-1.56, -3.25, 35.68], [-3.33, -4.27, 35.68], [0.2, -2.24, 35.68], [-2.3, -1.99, 34.38], [-5.22, -3.68, 33.71], [-2.29, -1.99, 32.39], [-4.48, -4.94, 32.42], [-0.4, -2.58, 32.4], [-2.73, -3.93, 32.41], [-5.22, -3.68, 31.1], [-2.3, -1.99, 30.43], [-5.23, -3.68, 29.15], [-1.56, -3.25, 29.07], [-3.39, -4.31, 29.02], [0.23, -2.22, 29.05], [-2.31, -2.03, 27.85], [-3.76, -6.2, 46.83], [-0.83, -4.52, 45.41], [-3.03, -7.47, 45.65], [1.0, -5.15, 45.62], [-1.2, -6.42, 45.62], [-3.76, -6.21, 44.24], [-0.83, -4.52, 43.49], [-3.76, -6.21, 42.26], [-0.1, -5.78, 42.18], [-1.86, -6.8, 42.22], [1.65, -4.77, 42.23], [-0.83, -4.52, 40.91], [-3.75, -6.21, 40.24], [-0.83, -4.52, 38.94], [-3.02, -7.47, 38.94], [1.06, -5.11, 38.94], [-1.26, -6.46, 38.94], [-3.76, -6.21, 37.65], [-0.83, -4.52, 36.97], [-3.76, -6.2, 35.68], [-0.1, -5.78, 35.68], [-1.87, -6.8, 35.68], [1.66, -4.77, 35.68], [-0.83, -4.52, 34.38], [-3.75, -6.21, 33.71], [-0.83, -4.52, 32.39], [-3.02, -7.47, 32.42], [1.06, -5.11, 32.41], [-1.27, -6.46, 32.41], [-3.75, -6.21, 31.1], [-0.84, -4.53, 30.42], [-3.77, -6.21, 29.14], [-0.12, -5.77, 29.04], [-1.93, -6.84, 29.0], [1.69, -4.74, 29.03], [-0.87, -4.51, 27.84], [-2.29, -8.73, 46.83], [0.63, -7.05, 45.41], [-1.56, -10.0, 45.65], [2.46, -7.68, 45.62], [0.26, -8.95, 45.62], [-2.3, -8.74, 44.24], [0.63, -7.05, 43.49], [-2.29, -8.74, 42.26], [1.36, -8.31, 42.18], [-0.4, -9.33, 42.22], [3.12, -7.3, 42.23], [0.63, -7.05, 40.91], [-2.29, -8.74, 40.24], [0.63, -7.05, 38.94], [-1.56, -10.0, 38.94], [2.52, -7.64, 38.94], [0.2, -8.99, 38.94], [-2.3, -8.74, 37.65], [0.63, -7.05, 36.97], [-2.29, -8.73, 35.68], [1.36, -8.31, 35.68], [-0.4, -9.33, 35.68], [3.12, -7.3, 35.68], [0.63, -7.05, 34.38], [-2.29, -8.74, 33.71], [0.63, -7.05, 32.39], [-1.56, -10.0, 32.42], [2.52, -7.64, 32.4], [0.19, -8.99, 32.41], [-2.3, -8.73, 31.1], [0.61, -7.05, 30.42], [-2.32, -8.75, 29.14], [1.34, -8.32, 29.05], [-0.47, -9.37, 29.02], [3.14, -7.28, 29.04], [0.59, -7.06, 27.87], [-0.83, -11.27, 46.83], [2.09, -9.58, 45.41], [-0.1, -12.53, 45.65], [3.92, -10.21, 45.62], [1.72, -11.48, 45.62], [-0.83, -11.27, 44.24], [2.09, -9.58, 43.49], [-0.83, -11.27, 42.26], [2.82, -10.85, 42.18], [1.06, -11.86, 42.22], [4.58, -9.83, 42.23], [2.09, -9.58, 40.91], [-0.83, -11.27, 40.24], [2.09, -9.58, 38.94], [-0.1, -12.53, 38.94], [3.98, -10.17, 38.94], [1.66, -11.52, 38.94], [-0.83, -11.27, 37.65], [2.09, -9.58, 36.97], [-0.83, -11.26, 35.68], [2.82, -10.84, 35.68], [1.06, -11.86, 35.68], [4.58, -9.83, 35.68], [2.09, -9.58, 34.38], [-0.83, -11.27, 33.71], [2.09, -9.58, 32.39], [-0.1, -12.53, 32.42], [3.98, -10.17, 32.41], [1.65, -11.52, 32.41], [-0.84, -11.27, 31.1], [2.08, -9.59, 30.42], [-0.86, -11.28, 29.15], [2.82, -10.87, 29.04], [0.99, -11.9, 29.02], [4.61, -9.82, 29.03], [2.06, -9.61, 27.88]], "largest_force_eV_per_A": 0.04}, "notes_on_the_results": {"warnings": ["NaTmS₂'s bare levels, and so the dipole, are those of its partly filled plane, and may be far from a real surface's. So may the line-up, where the crystals hardly bond."]}, "run_times": ["structure search with the learned potential PET-MAD and D3 (216 atoms): 363 s on 16 vCPUs (AMD EPYC).", "r²SCAN+rVV10 potentials and edges of a bulk crystal in our DFT code, 2 runs (4 to 6 atoms): 3 to 8 s each on 16 vCPUs (AMD EPYC, Intel Xeon).", "HSE06 band edges of a bulk crystal in our DFT code (4 atoms): 19 s on 16 vCPUs (AMD EPYC).", "HSE06 band edges of a bulk crystal in our DFT code (6 atoms): 5 s on 16 vCPUs (Intel Xeon).", "r²SCAN+rVV10 relaxation of a slab in our DFT code, 3 runs (72 to 216 atoms): 174 to 943 s each on 16 vCPUs (Intel Xeon).", "r²SCAN+rVV10 single point of a slab in our DFT code, 3 runs (72 to 216 atoms): 75 to 176 s each on 16 vCPUs (Intel Xeon)."]}